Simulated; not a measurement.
{"material": "A monolayer of AgBiP₂Se₆, of CuInP₂S₆'s type, with added electrons or holes", "series": ["A monolayer of AgBiP₂Se₆, of CuInP₂S₆'s type: the density of added electrons changes"], "method": "Plane-wave PAW DFT in VASP, for free-standing layers, in r²SCAN+rVV10, PBEsol, PBEsol with spin–orbit coupling and LDA at 500 eV and 15×15 k-points. Each method's structures were relaxed with no field or carriers, and their atoms are held, so only the electrons respond. Electrons are added, or for a negative density taken away, with Fermi–Dirac fillings at 300 K and a truncated Coulomb interaction. So their field is the same on both sides, as between two distant, equal gates. A point is null where that field would pull the electrons out into the vacuum. Energies are the electrons' free energies. There is no magnetism, and spin–orbit coupling only where it's named, though it can decide which valleys the carriers fill. VASP's BRMIX warning comes at the first mixing, since the runs start from neutral atoms. At +1 and +3×10¹³ electrons/cm² the carriers can fill light pockets, so all but the energies are from 24×24 k-points. Each layer's type of structure is assumed, and it may never have been made in that form. The FFT grids are set by hand, so that compared runs share them, and VASP warns wherever one is under its accurate size.", "definitions": "The cell is hexagonal, with 10 atoms. The polar shift is the height of the mobile ion (Cu or Ag) over the middle of the chalcogens' two planes. The top of the reversal is the highest point of the path by which every cell reverses at once, with the lattice held and with no field or carriers. The opposite polarity is the polar form's mirror image, with the opposite steps. The potential's step is the electrostatic potential in the vacuum above less that below, and so is positive where the dipole points up. With carriers, each side's sloping potential is carried on to the plane midway between the outermost atoms. Each list runs over the stated points.", "known_errors": ["The response to carriers wasn't checked against measurements in these layers.", "With the atoms held, the lattice's own response is missing."], "added_electrons_1e13_per_cm2": [-10, -3, -1, 0, 1, 3], "polar form": {"potential's_step_mV": {"r²SCAN+rVV10": [58.9, 73.0, 76.7, 78.3, 80.0, 82.1], "PBEsol": [137.9, 176.8, 187.5, 192.7, 184.4, 181.2], "PBEsol with spin–orbit coupling": [137.2, 174.1, 184.7, 189.9, 190.1, 189.9], "LDA": [141.8, 186.1, 194.2, 199.7, 191.4, 189.2]}, "Fermi_level_over_the_carriers'_band_edge_meV": {"r²SCAN+rVV10": [-20.0, 26.0, 58.0, null, 6.0, 57.0], "PBEsol": [-28.0, 19.0, 52.0, null, 98.0, 163.0], "PBEsol with spin–orbit coupling": [-61.0, -2.0, 33.0, null, 9.0, 63.0], "LDA": [-28.0, 19.0, 52.0, null, 100.0, 162.0]}}, "energies_meV_per_cell": {"the top of the reversal over the polar form": {"r²SCAN+rVV10": [-10.47, -2.27, -0.01, 1.1, 0.94, 0.65], "PBEsol": [-15.02, 25.87, 36.93, 42.37, 43.44, 43.68], "LDA": [1.9, 50.55, 63.69, 70.14, 70.49, 69.41]}}, "r²SCAN+rVV10_structure_of_the_polar_form": {"cell_A": [[5.7687, -3.3306, 0.0], [5.7687, 3.3306, 0.0], [0.0, 0.0, 18.0]], "fractional_positions": {"Ag": "0.3333 0.3333 0.5133", "Bi": "0.6667 0.6667 0.4932", "P": "0.0000 0.0000 0.5616; 0.0000 0.0000 0.4353", "Se": "0.9900 0.3176 0.5996; 0.6709 0.2969 0.4005; 0.6924 0.9900 0.5996; 0.0322 0.6709 0.4005; 0.3176 0.6924 0.5996; 0.2969 0.0322 0.4005"}}, "run_times": ["r²SCAN+rVV10 relaxation in VASP, 3 runs (10 atoms): 1,183 to 1,569 s each on 32 vCPUs (AMD EPYC).", "r²SCAN+rVV10 relaxation in VASP, 4 runs (10 atoms): 226 to 1,870 s each on 16 vCPUs (AMD EPYC).", "r²SCAN+rVV10 relaxation in VASP (10 atoms): 371 s on 8 vCPUs (AMD EPYC).", "r²SCAN+rVV10 elastic band in VASP (10 atoms): 1,854 s on 32 vCPUs (AMD EPYC).", "r²SCAN+rVV10 single point with carriers in VASP, 14 runs (10 atoms): 234 to 767 s each on 32 vCPUs (AMD EPYC, Intel Xeon).", "PBEsol relaxation in VASP, 4 runs (10 atoms): 210 to 1,086 s each on 8 vCPUs (AMD EPYC).", "PBEsol relaxation in VASP, 2 runs (10 atoms): 511 to 594 s each on 16 vCPUs (AMD EPYC).", "PBEsol elastic band in VASP (10 atoms): 552 s on 32 vCPUs (AMD EPYC).", "PBEsol single point with carriers in VASP, 14 runs (10 atoms): 65 to 219 s each on 32 vCPUs (AMD EPYC, Intel Xeon).", "PBEsol single point with carriers and spin–orbit coupling in VASP, 8 runs (10 atoms): 733 to 3,051 s each on 32 vCPUs (AMD EPYC, Intel Xeon).", "LDA relaxation in VASP, 4 runs (10 atoms): 169 to 1,549 s each on 8 vCPUs (AMD EPYC, Intel Xeon).", "LDA relaxation in VASP, 2 runs (10 atoms): 539 to 684 s each on 16 vCPUs (AMD EPYC).", "LDA elastic band in VASP (10 atoms): 535 s on 32 vCPUs (AMD EPYC).", "LDA single point with carriers in VASP, 14 runs (10 atoms): 59 to 276 s each on 32 vCPUs (AMD EPYC, Intel Xeon)."]}